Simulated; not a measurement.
{"property": "how strain changes a point defect's energies", "host": "bixbyite In2O3", "formula": "In2O3", "defect": "Rh on a site of In", "symbol": "Rh_In", "method": "Plane-wave PAW DFT, in a supercell of 160 sites with one k-point away from Γ, Gaussian smearing of 0.01 eV and no symmetry, at 0 K and without vibrations, dispersion or spin–orbit coupling. Each charge starts from its own lowest site, structure and spin, which a search of many sites, rebonded shapes and random moves had found in r²SCAN and HSE06, without strain. HSE06 relaxed the atoms to 0.005 eV/Å without strain, and to 0.01 at each strain of the series. DD-r²SCAN and r²SCAN each moved the atoms again, without strain. Each method has its own lattice and elastic constants, and its cutoff's middle is 510 eV in HSE06, 570 eV in DD-r²SCAN and 570 eV in r²SCAN. DD-r²SCAN is a dielectric-dependent global hybrid on r²SCAN, whose 23.2% of exact exchange is the inverse of r²SCAN's optical permittivity. Each relaxed cell was searched for lower electronic states, with an open shell's net spin held. A strained one starts from the unstrained structure and magnetic order, so another form may come lower under strain. Dipoles come from the stress less the perfect supercell's, averaged over the defect's own symmetry. Charged formation energies have Kumagai and Oba's correction, with r²SCAN's static permittivity and its slope in the strain. Their dipoles take the band edge's own slope, in place of the program's estimated offset.", "known_error": "Against measurements, and as a share of their mean size, HSE06 missed the volumes of 12 dopants in Si, Ge, GaAs and diamond by 20% on average, the pressure shifts of 16 levels in Si, Ge, GaAs and InP by 19%, and the traceless dipoles of 6 defects in Si and diamond by 26%, with every clear sign right. Most of those levels' shifts are largely the band's own. No other host was checked, and so no oxide or nitride.", "definitions": "Strain and stress are positive in tension. The conventional cell's a lies along x and its b in the plane of x and y, and tensors are listed as xx, yy, zz, yz, xz and xy. The elastic dipole is minus the formation energy's slope in the strain, with the atoms' chemical potentials fixed. The relaxation volume is that energy's slope in the pressure, where 1 Å³ is 6.24 meV/GPa. It's the crystal's change of volume at a fixed number of sites. An atom's listed neighbours are only its nearest, and may leave out bonds that are over about a tenth longer. A charged defect's values depend on where its electrons go, and have the Fermi level tied to the valence band's top unless they name the conduction band. Where a strain splits either edge, dipoles and slopes take its mean, while the series takes the highest valence state and the lowest conduction one. Under biaxial strain the crystal is a film on the named plane with a free face, and under uniaxial stress a bar along the named direction with free sides, both by linear elasticity. Slopes are for the printed orientation under each equivalent plane or direction. The series takes at each sign the one that lowers the energy most, as if the defect could turn. Each charge is oriented and turned by itself, so the difference of two charges' printed slopes needn't be a level's. The values hold only for the printed form and its copies under the host's symmetry. Any form on an unlike site or along an unlike bond wasn't strained, though it can lie close in energy and have slopes of the other sign.", "notes": ["All the methods share a supercell and k-point that needn't have the host's symmetry. Where an unpaired electron has nearly equal orbitals to choose from, that can pick one or turn the dipole."], "host_crystal": {"space_group": "Ia-3", "a_b_c_Å": {"HSE06": [10.139, 10.139, 10.139], "DD-r²SCAN": [10.079, 10.079, 10.079], "r²SCAN": [10.157, 10.157, 10.157]}, "volume_per_atom_Å3": {"HSE06": 13.03, "DD-r²SCAN": 12.8, "r²SCAN": 13.1}, "bulk_modulus_GPa": {"HSE06": 171, "DD-r²SCAN": 186, "r²SCAN": 169}, "elastic_constants_in_HSE06_GPa": {"C11": 260, "C12": 127, "C44": 67}, "band_gap_eV": {"HSE06": 2.64, "DD-r²SCAN": 3.67, "r²SCAN": 1.67}, "gap_under_pressure_meV_per_GPa": {"HSE06": 37.1, "DD-r²SCAN": 35.6, "r²SCAN": 33.7}, "dipole_to_add_per_unit_charge_for_the_conduction_band_in_HSE06_eV": [6.3, 6.3, 6.3, 0.0, 0.0, 0.0]}, "states": [{"charge": 2, "net_spin_μB": 2, "structure_in_HSE06": {"point_group_within_0.04_Å": "-1", "in_words": "One Rh has 6 O at 1.87 to 2.02 Å, and lies on a site of In, which in the perfect crystal has 6 neighbours at a mean 2.18 Å. The host's other largest moves are O by 0.35 Å and O by 0.35 Å. The largest moments, in μB, are 1.17 on Rh, 0.30 on O and 0.30 on O.", "nearest_atoms_Å": ["Rh 0.00 0.00 0.00", "O 0.70 -1.20 1.25", "O -0.70 1.20 -1.25", "O -1.27 -1.31 -0.86", "O 1.27 1.31 0.86", "O -1.31 0.87 1.27", "O 1.31 -0.87 -1.27"]}, "Bader_charges_and_volumes_in_HSE06": "Rh +1.91 e and 10.5 Å³; the perfect host's In +1.97 e and 12.1 Å³; the perfect host's O -1.32 e and 13.6 Å³", "elastic_dipole_eV": {"HSE06": [-5.6, -3.7, -3.2, -0.8, -1.1, 2.1], "DD-r²SCAN": [-6.0, -4.1, -3.6, -0.7, -1.2, 1.9], "r²SCAN": [-5.4, -3.7, -3.8, -0.7, -1.0, 1.4]}, "relaxation_volume_Å3": {"HSE06": -3.9, "DD-r²SCAN": -4.0, "r²SCAN": -4.1}, "relaxation_volume_with_the_Fermi_level_at_the_conduction_band_Å3": {"HSE06": 8.0, "DD-r²SCAN": 7.4, "r²SCAN": 6.7}, "slopes_of_the_formation_energy": {"meV_per_%_of_biaxial_strain": {"(0 0 1)": {"HSE06": 62, "DD-r²SCAN": 65, "r²SCAN": 53}, "(0 1 0)": {"HSE06": 52, "DD-r²SCAN": 55, "r²SCAN": 55}, "(1 0 0)": {"HSE06": 15, "DD-r²SCAN": 16, "r²SCAN": 21}}, "meV_per_%_of_strain_under_uniaxial_stress": {"[1 1 0], [0 1 -1]": {"HSE06": -6, "DD-r²SCAN": -3, "r²SCAN": -1}, "[1 -1 0]": {"HSE06": 48, "DD-r²SCAN": 47, "r²SCAN": 36}, "[1 0 -1]": {"HSE06": 3, "DD-r²SCAN": 3, "r²SCAN": 6}, "[1 0 1]": {"HSE06": 32, "DD-r²SCAN": 35, "r²SCAN": 31}, "[0 1 1]": {"HSE06": 16, "DD-r²SCAN": 15, "r²SCAN": 16}}}}, {"charge": 1, "net_spin_μB": 1, "structure_in_HSE06": {"point_group_within_0.04_Å": "-1", "in_words": "One Rh has 6 O at 1.99 to 2.05 Å, and lies on a site of In, which in the perfect crystal has 6 neighbours at a mean 2.18 Å. The largest moments, in μB, are 0.75 on Rh.", "nearest_atoms_Å": ["Rh 0.00 0.00 0.00", "O -1.24 -1.31 -0.84", "O 1.24 1.31 0.84", "O 0.85 -1.28 1.28", "O -0.85 1.28 -1.28", "O -1.33 0.89 1.29", "O 1.33 -0.89 -1.29"]}, "Bader_charges_and_volumes_in_HSE06": "Rh +1.73 e and 11.4 Å³", "elastic_dipole_eV": {"HSE06": [-7.5, -6.5, -7.5, -0.5, -0.8, 0.4], "DD-r²SCAN": [-7.8, -6.7, -7.7, -0.5, -0.8, 0.3], "r²SCAN": [-6.7, -5.7, -6.8, -0.3, -0.6, 0.1]}, "relaxation_volume_Å3": {"HSE06": -6.7, "DD-r²SCAN": -6.4, "r²SCAN": -6.1}, "relaxation_volume_with_the_Fermi_level_at_the_conduction_band_Å3": {"HSE06": -0.8, "DD-r²SCAN": -0.7, "r²SCAN": -0.7}, "slopes_of_the_formation_energy": {"meV_per_%_of_biaxial_strain": {"(0 0 1), (1 0 0)": {"HSE06": 67, "DD-r²SCAN": 66, "r²SCAN": 57}, "(0 1 0)": {"HSE06": 87, "DD-r²SCAN": 87, "r²SCAN": 78}}, "meV_per_%_of_strain_under_uniaxial_stress": {"[1 1 0]": {"HSE06": 17, "DD-r²SCAN": 19, "r²SCAN": 17}, "[1 -1 0]": {"HSE06": 28, "DD-r²SCAN": 27, "r²SCAN": 21}, "[1 0 -1]": {"HSE06": 18, "DD-r²SCAN": 20, "r²SCAN": 19}, "[1 0 1]": {"HSE06": 40, "DD-r²SCAN": 41, "r²SCAN": 35}, "[0 1 -1]": {"HSE06": 16, "DD-r²SCAN": 16, "r²SCAN": 16}, "[0 1 1]": {"HSE06": 30, "DD-r²SCAN": 28, "r²SCAN": 24}}}}, {"charge": 0, "net_spin_μB": 0, "structure_in_HSE06": {"point_group_within_0.1_Å": "-3", "in_words": "One Rh has 6 O at 2.07 Å, and lies on a site of In, which in the perfect crystal has 6 neighbours at a mean 2.18 Å.", "nearest_atoms_Å": ["Rh 0.00 0.00 0.00", "O -1.30 -1.34 -0.91", "O 0.91 -1.30 1.34", "O -0.91 1.30 -1.34", "O -1.34 0.91 1.30", "O 1.30 1.34 0.91", "O 1.34 -0.91 -1.30"]}, "Bader_charges_and_volumes_in_HSE06": "Rh +1.42 e and 12.7 Å³", "elastic_dipole_eV": {"HSE06": [-7.2, -7.2, -7.2, 0.1, 0.1, -0.1], "DD-r²SCAN": [-7.3, -7.3, -7.3, 0.2, 0.2, -0.2], "r²SCAN": [-6.6, -6.6, -6.6, 0.3, 0.3, -0.3]}, "relaxation_volume_Å3": {"HSE06": -6.8, "DD-r²SCAN": -6.3, "r²SCAN": -6.3}, "slopes_of_the_formation_energy": {"meV_per_%_of_biaxial_strain": {"(0 0 1), (0 1 0), (1 0 0)": {"HSE06": 74, "DD-r²SCAN": 72, "r²SCAN": 66}}, "meV_per_%_of_strain_under_uniaxial_stress": {"[1 1 0], [1 0 -1], [0 1 -1]": {"HSE06": 27, "DD-r²SCAN": 27, "r²SCAN": 26}, "[1 -1 0], [1 0 1], [0 1 1]": {"HSE06": 23, "DD-r²SCAN": 23, "r²SCAN": 18}}}}], "levels": [{"transition": "(+2/+1)", "above_the_valence_band_eV": {"HSE06": 0.44, "DD-r²SCAN": 0.77, "r²SCAN": 0.13}, "growth_of_its_distance_from_the_valence_band_meV_per_GPa": {"HSE06": -18, "DD-r²SCAN": -15, "r²SCAN": -13}, "growth_of_its_distance_from_the_conduction_band_meV_per_GPa": {"HSE06": 55, "DD-r²SCAN": 51, "r²SCAN": 46}}, {"transition": "(+1/0)", "above_the_valence_band_eV": {"HSE06": 1.39, "DD-r²SCAN": 1.83, "r²SCAN": 0.96}, "growth_of_its_distance_from_the_valence_band_meV_per_GPa": {"HSE06": 0, "DD-r²SCAN": 0, "r²SCAN": -1}, "growth_of_its_distance_from_the_conduction_band_meV_per_GPa": {"HSE06": 37, "DD-r²SCAN": 35, "r²SCAN": 35}}], "agreement_of_the_methods": "Each of the defect's volumes and slopes has 3 methods. Of the 25 that aren't close to zero, they agree on every sign, and their range is a median 11% of the largest size. They agree on the order of the charges' volumes.", "series_in_HSE06": {"hydrostatic_pressure": {"volume_change_%": [-1.5, 0.0, 1.5], "pressure_GPa": [2.66, 0.0, -2.47], "band_gap_eV": [2.734, 2.637, 2.543], "charge_+2": {"change_in_formation_energy_meV": [-64, 0, 56], "the_same_at_the_conduction_band_meV": [129, 0, -133], "mean_distance_from_Rh_to_its_6_nearest_O_Å": [1.964, 1.97, 1.977]}, "charge_+1": {"change_in_formation_energy_meV": [-109, 0, 104], "the_same_at_the_conduction_band_meV": [-12, 0, 10], "mean_distance_from_Rh_to_its_6_nearest_O_Å": [2.006, 2.014, 2.021]}, "charge_0": {"change_in_formation_energy_meV": [-110, 0, 106], "mean_distance_from_Rh_to_its_6_nearest_O_Å": [2.062, 2.071, 2.08]}, "(+2/+1)_above_the_valence_band_eV": [0.396, 0.441, 0.489], "(+1/0)_above_the_valence_band_eV": [1.393, 1.394, 1.396]}, "biaxial_strain_on_(0 0 1)_unless_another_is_named": {"strain_%": [-2.0, -1.0, 0.0, 1.0, 2.0], "stress_GPa": [-5.54, -2.7, 0.0, 2.56, 4.99], "volume_change_per_unit_strain": 1.02, "band_gap_eV": [2.72, 2.685, 2.637, 2.558, 2.467], "rise_of_the_valence_top_beyond_its_mean_slope_meV": [38, 15, 0, 13, 33], "charge_+2": {"plane": ["(0 0 1)", "(0 0 1)", null, "(1 0 0)", "(1 0 0)"], "change_in_formation_energy_meV": [-54, -33, 0, 34, 72], "the_same_at_the_conduction_band_meV": [111, 62, 0, -124, -269], "mean_distance_from_Rh_to_its_6_nearest_O_Å": [1.963, 1.967, 1.97, 1.976, 1.982]}, "charge_+1": {"plane": ["(0 1 0)", "(0 1 0)", null, "(0 0 1)", "(0 0 1)"], "change_in_formation_energy_meV": [-140, -72, 0, 77, 157], "the_same_at_the_conduction_band_meV": [-58, -25, 0, -2, -13], "mean_distance_from_Rh_to_its_6_nearest_O_Å": [2.004, 2.009, 2.014, 2.019, 2.024]}, "charge_0": {"change_in_formation_energy_meV": [-150, -74, 0, 74, 147], "mean_distance_from_Rh_to_its_6_nearest_O_Å": [2.059, 2.065, 2.071, 2.077, 2.084]}, "(+2/+1)_above_the_valence_band_eV": [0.355, 0.401, 0.441, 0.483, 0.526], "(+1/0)_above_the_valence_band_eV": [1.384, 1.392, 1.394, 1.39, 1.384]}, "uniaxial_stress_along_[1 1 0]_unless_another_is_named": {"strain_%": [-1.0, 0.0, 1.0], "stress_GPa": [-1.81, 0.0, 1.74], "volume_change_per_unit_strain": 0.35, "band_gap_eV": [2.654, 2.637, 2.612], "rise_of_the_valence_top_beyond_its_mean_slope_meV": [5, 0, 3], "charge_+2": {"direction": ["[1 -1 0]", null, "[1 1 0]"], "change_in_formation_energy_meV": [-36, 0, -2], "the_same_at_the_conduction_band_meV": [-3, 0, -53], "mean_distance_from_Rh_to_its_6_nearest_O_Å": [1.969, 1.97, 1.972]}, "charge_+1": {"direction": ["[1 0 1]", null, "[0 1 -1]"], "change_in_formation_energy_meV": [-34, 0, 17], "the_same_at_the_conduction_band_meV": [-18, 0, -8], "mean_distance_from_Rh_to_its_6_nearest_O_Å": [2.012, 2.014, 2.015]}, "charge_0": {"direction": ["[1 1 0]", null, "[1 -1 0]"], "change_in_formation_energy_meV": [-28, 0, 24], "mean_distance_from_Rh_to_its_6_nearest_O_Å": [2.069, 2.071, 2.073]}, "(+2/+1)_above_the_valence_band_eV": [0.443, 0.441, 0.46], "(+1/0)_above_the_valence_band_eV": [1.401, 1.394, 1.4]}}, "run_times": ["HSE06 relaxation and search for lower states of the perfect supercell, in the DFT code (160 atoms): 33 s on one H200.", "HSE06 relaxation and search for lower states, in the DFT code, 3 runs (160 atoms): 36 to 68 s each on one H100.", "HSE06 relaxations and searches for lower states under strain of the perfect supercell, in the DFT code (160 atoms): 53 s on one H100.", "HSE06 relaxations and searches for lower states under strain of the perfect supercell, in the DFT code, 7 runs (160 atoms): 51 to 116 s each on one H200.", "HSE06 relaxations and searches for lower states under strain, in the DFT code, 3 runs (160 atoms): 261 to 481 s each on one H100.", "DD-r²SCAN relaxation and search for lower states of the perfect supercell, in the DFT code (160 atoms): 50 s on one H100.", "DD-r²SCAN relaxation and search for lower states, in the DFT code, 3 runs (160 atoms): 62 to 95 s each on one H100.", "r²SCAN relaxation and search for lower states of the perfect supercell, in the DFT code (160 atoms): 91 s on 16 vCPUs (AMD EPYC).", "r²SCAN relaxation and search for lower states, in the DFT code, 3 runs (160 atoms): 183 to 528 s each on 16 vCPUs (AMD EPYC, AMD EPYC 9755)."]}